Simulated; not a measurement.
{"material": "amorphous Ge₂₁S₇₉", "family": "chalcogenide glasses", "design": {"Ge": 21, "As": 0, "Sb": 0, "Si": 0, "Ga": 0, "chalcogens": {"S": 100}}, "nominal_atomic_percent": {"Ge": 21, "S": 79.0}, "method": "One small cell of this glass, which a learned potential quenched from the melt. r²SCAN-D3 in the DFT code relaxed the atoms without spin, in a cell whose volume the potential had set, and HSE06 was run on the result. A gap lies between a cell's highest filled and lowest empty levels at Γ. The gap without tail states leaves about four orbitals per hundred atoms out of each band. The formation energy is from the elements' crystals, with no correction. The quench is many orders of magnitude faster than any real melt's, and the glass has no hydrogen or pores, so a deposited film may be denser or lighter. This composition may crystallise or unmix when it is really melted. In tests r²SCAN-D3 lowered the potential's resting cells by 20 to 75 meV/atom, so the potential's structures are approximate.", "check_against_measurements": "None of these values has been checked against measurements.", "atoms_in_the_cell": {"Ge": 17, "S": 64}, "shows_crystalline_order": false, "formation_energy_ev_per_atom": -0.153, "r2scan_gap_ev": 2.19, "r2scan_gap_without_tail_states_ev": 2.474, "hse06_gap_ev": 2.97, "hse06_gap_without_tail_states_ev": 3.248, "relaxation": {"converged": true, "steps": 21, "energy_change_ev": -2.126, "largest_force_left_ev_per_angstrom": 0.054}, "structure_from_the_learned_potential": {"cubic_cell_side_angstrom": 13.4, "positions_angstrom": {"Ge": [[2.831, 12.424, 11.651], [10.2, 4.37, 10.263], [7.932, 10.241, 7.05], [6.711, 12.749, 8.041], [7.289, 8.084, 1.625], [3.302, 1.348, 9.883], [7.803, 8.106, 11.583], [2.62, 5.968, 2.019], [6.185, 10.391, 3.959], [10.93, 6.834, 12.569], [11.326, 1.424, 11.502], [8.886, 7.031, 8.368], [4.598, 13.133, 5.055], [8.744, 1.211, 10.329], [3.247, 3.877, 8.402], [0.537, 11.707, 3.191], [10.074, 7.769, 2.516]], "S": [[2.085, 4.907, 5.491], [8.608, 12.379, 6.922], [5.406, 0.747, 6.881], [8.261, 6.534, 2.934], [7.216, 12.236, 3.176], [4.92, 9.862, 11.812], [9.023, 4.306, 6.333], [10.64, 0.144, 9.79], [4.643, 5.377, 2.813], [8.045, 6.13, 6.454], [10.8, 6.028, 8.911], [8.506, 3.201, 9.338], [3.551, 12.548, 9.522], [9.58, 5.073, 12.296], [6.016, 10.612, 8.117], [6.95, 10.182, 11.637], [4.314, 10.933, 5.054], [2.959, 6.605, 13.3], [0.824, 3.451, 0.485], [2.304, 1.074, 3.042], [4.284, 11.404, 13.03], [1.416, 9.405, 11.58], [2.744, 1.222, 12.035], [1.898, 9.151, 1.759], [7.211, 6.839, 9.837], [6.788, 6.953, 13.179], [3.874, 4.28, 6.283], [5.143, 4.013, 13.274], [4.77, 3.564, 1.84], [12.05, 12.925, 3.199], [1.051, 4.389, 2.328], [12.778, 0.62, 12.997], [0.969, 6.203, 8.185], [1.706, 2.279, 8.616], [9.785, 4.135, 4.463], [11.637, 6.771, 1.292], [12.139, 3.295, 10.608], [0.836, 11.385, 11.852], [5.727, 0.281, 3.191], [5.411, 9.025, 2.353], [3.438, 4.778, 12.469], [11.427, 6.824, 5.531], [2.267, 12.643, 2.11], [13.171, 8.523, 10.729], [4.902, 2.863, 9.495], [1.682, 6.737, 6.36], [1.926, 7.718, 3.236], [9.019, 9.505, 1.563], [11.182, 8.479, 4.342], [12.206, 13.036, 6.522], [12.614, 11.085, 6.092], [12.979, 6.674, 11.588], [6.868, 0.04, 10.176], [9.511, 9.173, 8.202], [1.105, 11.005, 5.258], [9.965, 8.642, 11.72], [12.403, 0.755, 4.786], [2.612, 0.804, 5.038], [11.59, 5.137, 4.383], [9.309, 1.622, 12.453], [12.612, 2.21, 0.91], [2.628, 5.821, 9.344], [0.026, 9.972, 1.878], [7.649, 9.154, 5.126]]}}, "structure_relaxed_by_dft": {"cubic_cell_side_angstrom": 13.4, "positions_angstrom": {"Ge": [[2.682, 12.17, 11.501], [9.972, 4.27, 10.288], [8.083, 10.366, 7.164], [6.697, 12.761, 8.133], [7.675, 8.511, 1.661], [2.929, 1.23, 9.887], [7.915, 8.4, 11.6], [2.702, 5.838, 1.95], [6.629, 10.804, 3.998], [10.924, 6.818, 12.363], [11.003, 1.453, 11.833], [8.609, 7.022, 8.395], [4.976, 0.146, 4.979], [8.494, 1.135, 10.579], [2.999, 3.759, 8.435], [0.609, 11.517, 3.182], [10.392, 7.844, 2.456]], "S": [[2.09, 4.447, 5.406], [8.775, 12.484, 7.374], [5.561, 0.919, 6.998], [8.455, 6.869, 2.967], [7.797, 12.687, 3.668], [5.211, 10.056, 11.151], [8.243, 4.273, 6.339], [10.385, 13.348, 10.292], [4.753, 5.282, 2.71], [7.434, 6.142, 6.651], [10.465, 5.848, 8.787], [8.367, 3.015, 9.381], [3.327, 12.483, 9.374], [9.406, 5.187, 12.236], [6.057, 10.63, 8.043], [7.214, 10.52, 11.424], [4.705, 11.343, 4.946], [2.877, 6.492, 13.215], [0.346, 3.939, 0.365], [2.574, 0.842, 2.671], [4.158, 10.925, 12.692], [1.328, 9.2, 11.647], [2.358, 0.921, 12.025], [1.873, 9.037, 1.657], [7.049, 7.112, 9.968], [6.934, 7.394, 13.293], [3.884, 4.168, 6.413], [5.355, 4.288, 13.038], [5.109, 3.602, 1.545], [12.263, 12.958, 3.379], [1.423, 4.011, 2.176], [12.343, 0.956, 0.146], [0.562, 5.742, 7.928], [1.476, 2.13, 8.451], [9.483, 4.284, 4.706], [11.719, 6.759, 1.051], [11.885, 3.182, 10.687], [0.703, 11.17, 11.898], [6.296, 0.632, 3.238], [5.885, 9.647, 2.258], [3.439, 4.672, 12.381], [11.1, 6.894, 5.69], [2.483, 12.259, 2.152], [13.392, 8.261, 10.336], [4.513, 2.811, 9.756], [1.348, 6.237, 6.103], [2.329, 7.7, 3.168], [9.534, 9.739, 1.6], [11.91, 7.948, 4.14], [12.344, 12.708, 6.718], [12.654, 10.852, 5.966], [12.91, 6.517, 11.266], [6.567, 0.105, 10.258], [9.567, 9.052, 8.157], [1.202, 10.841, 5.25], [10.116, 8.737, 11.6], [12.841, 0.548, 5.049], [2.937, 1.028, 4.692], [11.35, 4.869, 5.351], [8.928, 1.783, 12.664], [12.127, 2.858, 0.963], [2.183, 5.685, 9.232], [13.36, 9.764, 1.902], [8.021, 9.498, 5.134]]}}, "run_times": ["a learned potential's quench at 0.5 K/ps in LAMMPS, 4 melts to a run, 4 runs (400 atoms): 6,098 to 6,689 s each on 4 vCPUs (AMD EPYC).", "a learned potential's quench of 6 small cells in LAMMPS (81 atoms): 247 s on 4 vCPUs (AMD EPYC).", "r²SCAN-D3 relaxation, 6 runs (81 atoms): 79 to 479 s each on 16 vCPUs (AMD EPYC, Intel Xeon).", "r²SCAN-D3 single point, 6 runs (81 atoms): 7 to 17 s each on 16 vCPUs (AMD EPYC, Intel Xeon).", "HSE06 single point, 5 runs (81 atoms): 17 to 48 s each on 16 vCPUs (AMD EPYC, Intel Xeon).", "HSE06 single point (81 atoms): 254 s on 16 vCPUs (Intel Xeon)."]}